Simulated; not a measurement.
{"formula": "CaFeRhC2", "space_group": "I-4m2", "property": "magnetocrystalline anisotropy and orbital moments", "method": {"name": "r²SCAN with spin–orbit coupling, in the projected form, by second variation, summed by tetrahedra", "program": "dft", "known_error": "On 20 ferromagnetic metals in our tests, given their measured structures and orders, it had the measured easy direction for 16 and the anisotropy constant within a factor of two for 10, but another order can reverse its sign. r²SCAN has no unique form for spins that can tilt. On 60 random magnets with small cells, in the DFT code but with smearing, older PAW data and coarser k-meshes, the spin–orbit part in its multicollinear form, which we trust less, differed from the projected form's by a median of 21%, and had the other sign for 6. In the projected form, second variation came within 10% of self-consistent runs for 56 of the 58 of those that had both."}, "notes": ["In the calculated order, spins are opposed in half of the Fe–Fe pairs at 3.57 Å and in all at 5.05 Å. The real crystal's pattern can be another.", "The anisotropy is for 0 K, and includes the dipolar energy. We haven't tested the orbital moments against measurements.", "The remaining notes are on the crystal's structure and ground state.", "r²SCAN can give a metal moments that are too large, or that the real one lacks, and can choose the wrong order."], "caution": "The crystal's structure or ground state is in some doubt; see the notes after the results.", "structure": {"cell": {"a": 3.569, "c": 10.209}, "sites": [["Ca", "2a", 0, 0, 0], ["Fe", "2c", 0, 0.5, 0.25], ["Rh", "2d", 0, 0.5, 0.75], ["C", "4e", 0, 0, 0.3407]], "relaxed_in": "r²SCAN", "starting_structure": "a guess, made by putting other elements into a known structure and scaling its cell"}, "values": {"anisotropy_constant_MJ_per_m3": 0.6, "anisotropy_energy_meV_per_magnetic_atom": 0.24, "easy_axis": "b", "hard_axis": "[1 0 −0.06]", "direction_is_clear_of_the_k_point_error": true, "orbital_moments_μB": {"spins along b": {"Fe": 0.056}, "spins along [0.46 0 1]": {"Fe": 0.006}}}, "ground_state": {"method": "r²SCAN", "program": "dft", "energy_above_hull_meV_per_atom": 361, "magnetic_order": "antiferromagnetic"}, "notes_on_the_results": {"notes": ["Spin–orbit coupling is added to the collinear state by second variation. In r²SCAN the spin moments within atomic spheres are Fe ±1.25 μB.", "The easiest direction is b. Spins along [0.46 0 1] cost 0.242 meV per magnetic atom more, and along [1 0 −0.06], the hardest, 0.341. The barrier between the first two is K = 0.60 MJ/m³, to within about 0.02 from the k-points and how they are summed. The order has less symmetry than the crystal, and this is for the domain whose spins are reversed by the shortest step along a and kept by that along b.", "In meV per magnetic atom, the energy along [0.46 0 1] less that along b is made of +0.226 from spin–orbit coupling in second variation with smearing, +0.012 from removing the smearing and +0.004 from the dipolar fields between the atoms (without a sample's shape). Half the change in each element's spin–orbit energy is Ca +0.001, Fe +0.077, Rh +0.146, C −0.001. That splits what two elements cause together equally between them, and would add up to the first part if second order were exact.", "Orbital moments are means over a site's atoms, projected on orthogonalised (Löwdin) atomic orbitals, in second variation, and positive where parallel to the atom's spin.", "The dipolar part is summed over the spin density of the run without spin–orbit coupling. It leaves out each atom's field on itself, taking an atom to be all the points that lie nearest to it. With touching spheres as the atoms, it would be +0.003 meV per magnetic atom, in place of +0.004.", "In its projected form, r²SCAN sees the spin density only along the direction that is being tested, so a tilt of the spins away from that direction has no exchange field.", "The finest k-mesh has 2,304 points. The directions' energies are summed on it by tetrahedra, which have no smearing but converge more slowly with the k-mesh. The density, the spin and orbital moments and the elements' shares have a Gaussian smearing of 0.1 eV. The PAW data and the cutoff, of 561 eV, are the defaults of the DFT code.", "The remaining notes are on the crystal's structure and ground state.", "In its magnetic order, a distortion strains the crystal by up to 1.6% and shifts atoms by up to 0.08 Å, which is averaged out in the structure that is given."]}, "run_times": {"this_property": ["r²SCAN single point (10 atoms, 288 k-points, spin-polarised): 48 s on 4 vCPUs (Intel Xeon).", "NumPy and SciPy, dipolar sum over the spin density: 5 s on 4 vCPUs (Intel Xeon).", "r²SCAN single point with force-theorem magnetic anisotropy, continued from the converged state (10 atoms, 288 k-points, 2,304-point k-mesh for the non-self-consistent bands, spin-polarised): 9.0 min on 4 vCPUs (Intel Xeon).", "Together these used 40 vCPU-minutes."]}}